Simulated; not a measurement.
{"formula": "CaCm2H8", "space_group": "Immm", "property": "magnetic ground state among collinear orders", "method": {"name": "r²SCAN", "program": "dft", "known_error": "On compounds of Ce, Yb and the actinides in our tests, it told rightly whether a magnet has a net moment or is an antiferromagnet in 29 of 41, and gave moments to 30 of 43 that have no magnetic order."}, "notes": ["The moments are spins alone, and a site's is that within a sphere whose radius is about 0.4 of its atom's shortest bond.", "The values with spin–orbit coupling rest on a further run, with no atom moved and the spins started along c. All the others leave it out.", "Nearly all the compounds of Cm from which the hull is built are copies of like elements' compounds, so a missing competing phase is likelier than usual."], "caution": "Some of these results are doubtful; see the notes after them.", "structure": {"cell": {"a": 3.798, "b": 5.228, "c": 11.352}, "sites": [["Ca", "2a", 0, 0, 0], ["Cm", "4i", 0, 0, 0.323], ["H", "4h", 0, 0.2221, 0.5], ["H", "4j", 0.5, 0, 0.1826], ["H", "8l", 0, 0.2697, 0.154]], "relaxed_in": "r²SCAN", "starting_structure": "a guess, made by putting other elements into another crystal's structure, with its cell estimated from like compounds, by learned potentials and a fit to DFT's volumes"}, "values": {"magnetic_order": "antiferromagnetic", "kind_of_order_is_decided_in_this_method": true, "net_moment_μB_per_formula_unit": 0.0, "site_moments_μB": {"Cm": [6.28, -6.28]}, "with_spin_orbit": {"sizes_of_spin_moments_μB": {"Cm": 6.1}}, "without_it_on_the_same_k_points": {"sizes_of_spin_moments_μB": {"Cm": 6.28}}, "list_of_orders": [{"order": "the ground state's order (spins opposed in none of the Cm–Cm pairs at 3.63 Å, none at 3.80 Å and all at 4.02 Å)", "energy_meV_per_magnetic_atom": -3.2}, {"order": "parallel spins", "energy_meV_per_magnetic_atom": 0}, {"order": "spins opposed in half of the Cm–Cm pairs at 3.63 Å, all at 3.80 Å and all at 4.02 Å", "energy_meV_per_magnetic_atom": 4.5}, {"order": "spins opposed in half of the Cm–Cm pairs at 3.63 Å, all at 3.80 Å and none at 4.02 Å", "energy_meV_per_magnetic_atom": 4.9}, {"order": "spins opposed in all of the Cm–Cm pairs at 3.63 Å, none at 3.80 Å and all at 4.02 Å", "energy_meV_per_magnetic_atom": 7.2}]}, "ground_state": {"method": "r²SCAN", "program": "dft", "energy_above_hull_meV_per_atom": 7}, "notes_on_the_results": {"notes": ["By their coarse meshes of k-points, the list's energies can be several meV off.", "Spins are parallel out to 3.80 Å, and opposed in all of the Cm–Cm pairs at 4.02 Å and in none at 5.23 Å. The spins form (001) layers 1.7 to 4.0 Å apart, two up and two down.", "This is the lowest state found from ten collinear starts. The list's distances and energies, per Cm, are from rougher runs with fewer k-points, on the structure relaxed from parallel spins. With the two compared states relaxed and with the full k-points, this state lies 3.0 meV per Cm below parallel spins. The list leaves out further states, from +6.4 up.", "At its size, the gap in r²SCAN is typically 20 to 40% too narrow, by our tests, and can be under half the real one."]}}